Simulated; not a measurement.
{"formula": "Sr2Mo2N5", "space_group": "Pmm2", "property": "orbital make-up of the electronic states", "method": {"name": "r²SCAN, with Löwdin's projections of the states", "program": "our DFT code", "known_error": "In our tests on 61 crystals, our DFT code and VASP agreed within 0.05 eV on a centre and 1 point on a share nine times in ten, but another choice of orbitals often changes a share by 10 to 60% of itself, and typically moves a centre by 0.1 eV, or by 0.3 for an early metal's d and 0.7 for a metal's p."}, "notes": ["Our DFT code projects the states on free atoms' orbitals, made orthogonal by Löwdin's method, and our own script averages over energy, so counts and shares are approximate.", "A shell's centre is the mean energy of the middle 80% of its filled states, over all its element's atoms, and its marks are the means around their 10% and 90% points. Its count includes its share of the bonds, so a formally empty shell has one too.", "What a shell has below the lowest energy that is counted, as in the 2s bands of N, O and F, is left out, so its count can be short.", "Energies are from the Fermi level, and states are counted down to −12 eV. A shell may have gaps between its marks, so its centre is a mean and needn't be a level. Weight in a distant band can pull a mark far out, and the centre too.", "Densities of states are of both spins, and are converged to about 5%, except beside narrow peaks and in dips. Those at the Fermi level are averaged over about 0.1 eV, so beside a steep edge they take in its tail.", "The rest of the states lies in shells that aren't named, such as most elements' outer s, or in no orbital, as between the atoms. Most metals' empty p shells aren't projected on, so their neighbours' counts and shares take in part of that weight.", "The empty d shell of Sr is projected on for the shares, and not for the counts.", "The d shell of Sr is wide enough to take in part of the neighbours' states, so its weight at the Fermi level can be too high."], "structure": {"cell": {"a": 3.521, "b": 7.743, "c": 5.081}, "sites": [["Sr", "1a", 0, 0, 0], ["Sr", "1b", 0, 0.5, 0.0665], ["Mo", "2h", 0.5, 0.2364, 0.5294], ["N", "1c", 0.5, 0, 0.6269], ["N", "2g", 0, 0.3038, 0.6509], ["N", "2h", 0.5, 0.2509, 0.1814]], "relaxed_in": "r²SCAN", "starting_structure": "a guess, made by putting other elements into another crystal's structure, and relaxing or resizing it with learned potentials"}, "values": {"filled_shells": {"Mo 4d": {"electrons_per_atom": 4.0, "centre_eV": -5.05, "lower_mark_eV": -6.2, "upper_mark_eV": -2.1}, "N 2p": {"electrons_per_atom": 4.2, "centre_eV": -4.01, "lower_mark_eV": -6.0, "upper_mark_eV": -2.2}}, "states_at_the_fermi_level_per_eV_per_atom": 0.28, "mean_states_per_eV_per_atom_in_ranges_from_the_fermi_level": {"−1.5 to 0 eV": 0.076, "−0.3 to 0 eV": 0.24, "0 to 0.3 eV": 0.26, "0 to 1.5 eV": 0.31}, "shares_at_the_fermi_level_percent": {"Mo 4d": 62, "N 2p": 22, "Sr 4d": 10, "the rest": 6}, "states_at_the_fermi_level_per_eV_per_atom_of_its_element": {"Sr 4d": 0.13, "Mo 4d": 0.77, "N 2p": 0.11}}, "ground_state": {"method": "r²SCAN", "program": "our DFT code", "energy_above_hull_meV_per_atom": 0, "magnetic_order": "none"}, "notes_on_the_results": {"notes": ["Within 1.5 eV of the Fermi level the density of states, per eV and atom and averaged over about 0.1 eV, is highest (0.73) at the upper end of that range. Unaveraged, it is under 0.002, as in a gap or a very light band, from about −1.43 to −0.83 eV."]}, "run_times": {"this_property": ["Our DFT code, r²SCAN single point with density of states, 2 runs (9 atoms, 350 k-points, 2,223-point k-mesh for the density of states): 21 to 25 s each on 16 vCPUs (AMD EPYC).", "Of these, the runs added for the analysis of the shells (methods run: r²SCAN) used 6.7 vCPU-minutes.", "Of these, the runs added for the analysis of the Fermi level (methods run: r²SCAN) used 5.6 vCPU-minutes.", "A calculation may also rest on runs that weren't added for it."]}}